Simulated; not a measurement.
{"series": "Adsorption of compounds of Mo on bare bixbyite In₂O₃(111)", "what_changes": "the ligands", "about": "These values are gathered from the members' own records, and the series may have further members that aren't given here. A pair of members is compared in the methods that have both. The methods disagree on it if two put it in opposite orders, each by more than any stated margin, and it's otherwise too close to tell if one is within that margin. Signs are counted likewise. A percentage is null where the mean size is within the margin. Agreement between methods doesn't show that they're right.", "quantities": [{"quantity": "adsorption energy, in eV", "methods_and_checks": ["Plane-wave PAW DFT, with one adsorbate in a periodic slab's cell. A learned potential proposed the poses, r²SCAN+rVV10 relaxed the best, and the other functionals took its lowest structure, which they relaxed again on metals and left as it was elsewhere, so another form may be lower in them. Each value is for the lowest structure found in which the adsorbate stays whole, counted from the clean slab and the free adsorbate, and is negative for binding. A member that reacted in every start, or in effect in its lowest structure, is missing. Reactions weren't searched for and no barrier was calculated, so a member with no remark on a lower product may be only metastable too. Members can also differ in their cell, as each one's coverage shows, and unlike surfaces in their slab's thickness and in how fully they're ended."], "members": [{"member": "MoO2Cl2", "note": "0.6 per nm²; Mo bonded to the surface's O at 2.00 Å; the search also met a lower product of a reaction, at -3.65 eV in r²SCAN+rVV10; its class is unchecked against measurements", "r²SCAN+rVV10": -1.99, "rev-vdW-DF2": -1.52, "RPBE-D3": -1.42, "HSE06-D3": -2.11, "ωB97M-V": -1.97}, {"member": "MoCl5", "note": "0.6 per nm²; Mo bonded to the surface's O at 1.80 Å, with 1 Mo–Cl bond much stretched, with 1 In–O bond of the slab opened; the search also met a lower product of a reaction, at -5.82 eV in r²SCAN+rVV10; its class is unchecked against measurements; its own record has a doubt", "r²SCAN+rVV10": -3.13, "rev-vdW-DF2": -2.51, "RPBE-D3": -2.54, "HSE06-D3": -3.43, "ωB97M-V": -3.39}, {"member": "MoF6", "note": "0.6 per nm²; Mo bonded to the surface's O at 1.82 Å, with 1 Mo–F bond much stretched, with 1 In–O bond of the slab opened; the search also met a lower product of a reaction, at -3.91 eV in r²SCAN+rVV10; its class is unchecked against measurements; its own record has a doubt", "r²SCAN+rVV10": -2.13, "rev-vdW-DF2": -1.43, "RPBE-D3": -1.17, "HSE06-D3": -2.1, "ωB97M-V": -2.21}, {"member": "Mo(CO)6", "note": "0.6 per nm²; C bonded to the surface's O at 1.33 Å, with 1 In–O bond of the slab opened; its class is unchecked against measurements; its own record has a doubt", "r²SCAN+rVV10": -1.11, "rev-vdW-DF2": -0.66, "RPBE-D3": -0.38, "HSE06-D3": -1.23}], "agreement": {"margin": 0.05, "all methods": {"on_each_member's_sign": {"agree": 4, "disagree": 0}, "on_each_pair's_order": {"agree": 5, "disagree": 1}}, "rev-vdW-DF2 against r²SCAN+rVV10": {"on_each_member's_sign": {"agree": 4, "disagree": 0}, "on_each_pair's_order": {"agree": 5, "disagree": 1}, "mean_difference": 0.56, "mean_absolute_difference_as_percent_of_the_mean_size": 26.8, "mean_absolute_difference_in_changes_between_members_as_percent_of_their_mean_size": 14.5}, "RPBE-D3 against r²SCAN+rVV10": {"on_each_member's_sign": {"agree": 4, "disagree": 0}, "on_each_pair's_order": {"agree": 5, "disagree": 1}, "mean_difference": 0.713, "mean_absolute_difference_as_percent_of_the_mean_size": 34.1, "mean_absolute_difference_in_changes_between_members_as_percent_of_their_mean_size": 21.1}, "HSE06-D3 against r²SCAN+rVV10": {"on_each_member's_sign": {"agree": 4, "disagree": 0}, "on_each_pair's_order": {"agree": 5, "disagree": 0, "too_close_to_tell": 1}, "mean_difference": -0.128, "mean_absolute_difference_as_percent_of_the_mean_size": 6.8, "mean_absolute_difference_in_changes_between_members_as_percent_of_their_mean_size": 16.0}, "ωB97M-V against r²SCAN+rVV10": {"on_each_member's_sign": {"agree": 3, "disagree": 0}, "on_each_pair's_order": {"agree": 3, "disagree": 0}, "mean_difference": -0.107, "mean_absolute_difference_as_percent_of_the_mean_size": 5.0, "mean_absolute_difference_in_changes_between_members_as_percent_of_their_mean_size": 24.6}}}]}